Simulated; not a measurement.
{"series": "Guests on sites of Se at the coherent twin boundary on (1 1 1) in zinc-blende ZnSe", "what_changes": "the guest", "about": "These values are gathered from the members' own records, and the series may have further members that aren't given here. A pair of members is compared in the methods that have both. The methods disagree on it if two put it in opposite orders, each by more than any stated margin, and it's otherwise too close to tell if one is within that margin. Signs are counted likewise. A percentage is null where the mean size is within the margin. Agreement between methods doesn't show that they're right.", "quantities": [{"quantity": "the segregation energy on the site nearest the fault's middle, in eV", "methods_and_checks": [{"for": ["a vacancy of Se, neutral", "S on a site of Se, neutral", "Te on a site of Se, neutral"], "about": "Each energy is against a site far from the fault, and is negative where the fault binds the guest. r²SCAN relaxed a member in the DFT code, with plane waves and PAW, and any other functional is a single point on that structure, scaled to its own volume but for HSE06 and TASK. No segregation energy has been checked against a measurement."}, {"for": ["N on a site of Se, at a charge of −1", "P on a site of Se, at a charge of −1", "As on a site of Se, at a charge of −1", "Sb on a site of Se, at a charge of −1"], "about": "Each energy is against a site far from the fault, and is negative where the fault binds the guest. The fault is polar: in r²SCAN an electron's potential energy steps by +0.006 eV across it, as the height rises towards the cation face. So a negative guest lies 0.006 eV higher anywhere above the fault, until free carriers screen the step. Its energies are shifted to count from the crystal on the other side, with the repeated cell's own field taken out. Every method takes r²SCAN's step, so they agree more than they otherwise would. r²SCAN relaxed a member in the DFT code, with plane waves and PAW, and any other functional is a single point on that structure, scaled to its own volume but for HSE06 and TASK. No segregation energy has been checked against a measurement."}, {"for": ["F on a site of Se, at a charge of +1", "Cl on a site of Se, at a charge of +1", "Br on a site of Se, at a charge of +1", "I on a site of Se, at a charge of +1"], "about": "Each energy is against a site far from the fault, and is negative where the fault binds the guest. The fault is polar: in r²SCAN an electron's potential energy steps by +0.006 eV across it, as the height rises towards the cation face. So a positive guest lies 0.006 eV higher anywhere below the fault, until free carriers screen the step. Its energies are shifted to count from the crystal on the other side, with the repeated cell's own field taken out. Every method takes r²SCAN's step, so they agree more than they otherwise would. r²SCAN relaxed a member in the DFT code, with plane waves and PAW, and any other functional is a single point on that structure, scaled to its own volume but for HSE06 and TASK. No segregation energy has been checked against a measurement."}], "members": [{"member": "a vacancy of Se, neutral", "note": "In these narrow cells the rebonded form of such a vacancy differs by up to 0.06 eV in r²SCAN between directions that are alike in the perfect crystal. By an estimate that shifts a site's energy by up to about 0.025 eV, which can be over 100% of it.", "r2SCAN": -0.025, "HSE06": -0.026, "PBEsol": -0.03}, {"member": "N on a site of Se, at a charge of −1", "r2SCAN": 0.026, "HSE06": 0.018, "PBEsol": 0.025}, {"member": "F on a site of Se, at a charge of +1", "r2SCAN": -0.02, "HSE06": -0.016, "PBEsol": -0.022}, {"member": "P on a site of Se, at a charge of −1", "r2SCAN": 0.024, "HSE06": 0.02, "PBEsol": 0.023}, {"member": "S on a site of Se, neutral", "r2SCAN": 0.002, "HSE06": 0.0, "PBEsol": 0.001}, {"member": "Cl on a site of Se, at a charge of +1", "r2SCAN": -0.014, "HSE06": -0.011, "PBEsol": -0.015}, {"member": "As on a site of Se, at a charge of −1", "r2SCAN": 0.019, "HSE06": 0.017, "PBEsol": 0.018}, {"member": "Br on a site of Se, at a charge of +1", "r2SCAN": -0.013, "HSE06": -0.009, "PBEsol": -0.013}, {"member": "Sb on a site of Se, at a charge of −1", "r2SCAN": 0.008, "HSE06": 0.009, "PBEsol": 0.008}, {"member": "Te on a site of Se, neutral", "r2SCAN": -0.004, "HSE06": -0.002, "PBEsol": -0.004}, {"member": "I on a site of Se, at a charge of +1", "r2SCAN": -0.013, "HSE06": -0.008, "PBEsol": -0.013}], "agreement": {"margin": 0.01, "all methods": {"on_each_member's_sign": {"agree": 6, "disagree": 0, "too_close_to_tell": 5}, "on_each_pair's_order": {"agree": 36, "disagree": 0, "too_close_to_tell": 19}}, "HSE06 against r2SCAN": {"on_each_member's_sign": {"agree": 6, "disagree": 0, "too_close_to_tell": 5}, "on_each_pair's_order": {"agree": 36, "disagree": 0, "too_close_to_tell": 19}, "mean_difference": 0.000182, "mean_absolute_difference_as_percent_of_the_mean_size": 21.4, "mean_absolute_difference_in_changes_between_members_as_percent_of_their_mean_size": 21.8}, "PBEsol against r2SCAN": {"on_each_member's_sign": {"agree": 8, "disagree": 0, "too_close_to_tell": 3}, "on_each_pair's_order": {"agree": 39, "disagree": 0, "too_close_to_tell": 16}, "mean_difference": -0.00109, "mean_absolute_difference_as_percent_of_the_mean_size": 7.1, "mean_absolute_difference_in_changes_between_members_as_percent_of_their_mean_size": 6.5}}}, {"quantity": "the segregation energy on the next site, 2.0 Å from the fault's middle, in eV", "methods_and_checks": [{"for": ["a vacancy of Se, neutral", "S on a site of Se, neutral", "Te on a site of Se, neutral"], "about": "Each energy is against a site far from the fault, and is negative where the fault binds the guest. r²SCAN relaxed a member in the DFT code, with plane waves and PAW, and any other functional is a single point on that structure, scaled to its own volume but for HSE06 and TASK. No segregation energy has been checked against a measurement."}, {"for": ["N on a site of Se, at a charge of −1", "P on a site of Se, at a charge of −1", "As on a site of Se, at a charge of −1", "Sb on a site of Se, at a charge of −1"], "about": "Each energy is against a site far from the fault, and is negative where the fault binds the guest. The fault is polar: in r²SCAN an electron's potential energy steps by +0.006 eV across it, as the height rises towards the cation face. So a negative guest lies 0.006 eV higher anywhere above the fault, until free carriers screen the step. Its energies are shifted to count from the crystal on the other side, with the repeated cell's own field taken out. Every method takes r²SCAN's step, so they agree more than they otherwise would. r²SCAN relaxed a member in the DFT code, with plane waves and PAW, and any other functional is a single point on that structure, scaled to its own volume but for HSE06 and TASK. No segregation energy has been checked against a measurement."}, {"for": ["F on a site of Se, at a charge of +1", "Cl on a site of Se, at a charge of +1", "Br on a site of Se, at a charge of +1", "I on a site of Se, at a charge of +1"], "about": "Each energy is against a site far from the fault, and is negative where the fault binds the guest. The fault is polar: in r²SCAN an electron's potential energy steps by +0.006 eV across it, as the height rises towards the cation face. So a positive guest lies 0.006 eV higher anywhere below the fault, until free carriers screen the step. Its energies are shifted to count from the crystal on the other side, with the repeated cell's own field taken out. Every method takes r²SCAN's step, so they agree more than they otherwise would. r²SCAN relaxed a member in the DFT code, with plane waves and PAW, and any other functional is a single point on that structure, scaled to its own volume but for HSE06 and TASK. No segregation energy has been checked against a measurement."}], "members": [{"member": "a vacancy of Se, neutral", "note": "In these narrow cells the rebonded form of such a vacancy differs by up to 0.06 eV in r²SCAN between directions that are alike in the perfect crystal. By an estimate that shifts a site's energy by up to about 0.025 eV, which can be over 100% of it.", "r2SCAN": 0.005, "HSE06": 0.005, "PBEsol": 0.006}, {"member": "N on a site of Se, at a charge of −1", "r2SCAN": 0.014, "HSE06": 0.012, "PBEsol": 0.015}, {"member": "F on a site of Se, at a charge of +1", "r2SCAN": 0.003, "HSE06": 0.005, "PBEsol": 0.006}, {"member": "P on a site of Se, at a charge of −1", "r2SCAN": 0.007, "HSE06": 0.005, "PBEsol": 0.007}, {"member": "S on a site of Se, neutral", "r2SCAN": 0.001, "HSE06": 0.001, "PBEsol": 0.002}, {"member": "Cl on a site of Se, at a charge of +1", "r2SCAN": 0.004, "HSE06": 0.006, "PBEsol": 0.005}, {"member": "As on a site of Se, at a charge of −1", "r2SCAN": 0.006, "HSE06": 0.004, "PBEsol": 0.006}, {"member": "Br on a site of Se, at a charge of +1", "r2SCAN": 0.003, "HSE06": 0.005, "PBEsol": 0.003}, {"member": "Sb on a site of Se, at a charge of −1", "r2SCAN": 0.005, "HSE06": 0.003, "PBEsol": 0.003}, {"member": "Te on a site of Se, neutral", "r2SCAN": -0.001, "HSE06": -0.002, "PBEsol": -0.003}, {"member": "I on a site of Se, at a charge of +1", "r2SCAN": 0.001, "HSE06": 0.003, "PBEsol": 0.0}], "agreement": {"margin": 0.01, "all methods": {"on_each_member's_sign": {"agree": 1, "disagree": 0, "too_close_to_tell": 10}, "on_each_pair's_order": {"agree": 2, "disagree": 0, "too_close_to_tell": 53}}, "HSE06 against r2SCAN": {"on_each_member's_sign": {"agree": 1, "disagree": 0, "too_close_to_tell": 10}, "on_each_pair's_order": {"agree": 2, "disagree": 0, "too_close_to_tell": 53}, "mean_difference": -9.09e-05, "mean_absolute_difference_as_percent_of_the_mean_size": null, "mean_absolute_difference_in_changes_between_members_as_percent_of_their_mean_size": null}, "PBEsol against r2SCAN": {"on_each_member's_sign": {"agree": 1, "disagree": 0, "too_close_to_tell": 10}, "on_each_pair's_order": {"agree": 4, "disagree": 0, "too_close_to_tell": 51}, "mean_difference": 0.000182, "mean_absolute_difference_as_percent_of_the_mean_size": null, "mean_absolute_difference_in_changes_between_members_as_percent_of_their_mean_size": null}}}]}